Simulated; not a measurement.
{"title": "Diffusion of Be through hexagonal NbN, as an interstitial", "series": ["Be in conducting nitrides, between the sites", "Guests in hexagonal NbN, between the sites"], "method": "Plane-wave PAW DFT in our DFT code, in a neutral periodic cell of the ideal crystal, of fixed size, at 0 K, with no zero-point energy or spin–orbit coupling. The learned potentials PET-MAD-S 1.6 and PET-OMat-S 1.0 proposed starting structures, and give none of the values. r²SCAN relaxed them with quicker settings: a 2×2×2 k-mesh, a smearing of 0.2 eV, coarser grids, larger cores for a host's late metals, and plane waves that fade out around 390 eV. r²SCAN's energies are single points at those structures, on a 6×6×6 mesh (interpolated from a coarser one) with that cutoff at 510 eV and a search for lower electronic and magnetic states, and are extrapolated from a smearing of 0.1 eV to none. PBEsol, RPBE and optB86b-vdW gave single points on the coarse mesh, with spin only where r²SCAN has moments and with those structures stretched to each one's own lattice, and take r²SCAN's correction for the mesh.", "search": "As the barrier was high, each potential led a search of its own. In the one that is kept, the potential found 5 forms and tried 28 paths between them. Over both, r²SCAN made 24 relaxations, screened the saddles that could matter by single points, and made 11 climbing-image elastic bands, from bent starts. No saddle's vibrations were calculated. The search lets the guest push out a host atom that stays near, but adds no other defect to the ideal crystal. This is diffusion through the perfect lattice, while in a real film grain boundaries are often much faster.", "definitions": "The migration barrier is the highest saddle of the lowest path found on which the guest can travel without end, over the defect's lowest form. The highest saddle over the guest's own element is the solution energy plus the barrier. The guest comes from hexagonal close-packed Be. A relaxation volume is by how much the defect would swell the crystal at a fixed shape (which the bulk modulus also assumes), and directions are on the conventional cell's three axes.", "known_errors": "Interstitials' barriers in compounds haven't been checked against measurements. In tests, a final mesh 1.6 times as dense moved 9 barriers by 0.01 eV on average (0.4% of their size, and 0.03 eV at most), and 21 vacancies' formation energies by 0.03 eV on average (1.4% of their size, and 0.13 eV at most). Cells of twice the size moved 14 barriers by 0.09 eV on average (3.0% of their size, and 0.39 eV at most), and 12 vacancies' formation energies by 0.07 eV on average (2.3% of their size, and 0.29 eV at most). VASP in our DFT code's place moved 7 barriers by 0.01 eV on average (0.3% of their size, and 0.02 eV at most), and 4 vacancies' formation energies by 0.01 eV on average (0.3% of their size, and 0.02 eV at most). The search can miss a lower path or form. Of 53 routes that a test searched again, twice as hard and with other potentials, 4 ended with a saddle or a resting form over 0.1 eV lower, and 2 with one that much higher, by up to 23% of the barrier. ", "host": {"name": "hexagonal NbN", "structure": "WC type", "space_group": "P-6m2 (187)", "r²SCAN lattice constants, Å": [2.953, 2.953, 2.876], "r²SCAN bulk modulus, GPa": 332, "supercell": "128 sites, at least 11.5 Å from their images", "formation energy, eV per atom": {"r²SCAN": -1.33, "PBEsol": -1.33, "RPBE": -0.95, "optB86b-vdW": -1.34}, "r²SCAN mean Bader charges, e": {"Nb": 1.59, "N": -1.59}, "r²SCAN chemical potentials, in eV from the pure elements'": {"Nb-rich": {"Nb": 0.0, "N": -2.66}, "N-rich": {"Nb": -2.66, "N": 0.0}}}, "values": {"migration barrier, eV": {"r²SCAN": 5.1, "PBEsol": 4.85, "RPBE": 4.56, "optB86b-vdW": 4.77}, "solution energy, eV": {"r²SCAN": 2.15, "PBEsol": 2.16, "RPBE": 2.11, "optB86b-vdW": 2.12}, "highest saddle over the guest's own element, eV": {"r²SCAN": 7.25, "PBEsol": 7.01, "RPBE": 6.67, "optB86b-vdW": 6.89}, "directions": "That barrier is for travel within the (0 0 1) plane or any equivalent.", "migration barrier in all three dimensions (an upper bound), eV": {"r²SCAN": 5.44, "PBEsol": 5.38, "RPBE": 5.08, "optB86b-vdW": 5.25}, "agreement": "r²SCAN, PBEsol, RPBE and optB86b-vdW put the migration barrier from 4.56 to 5.10 eV, a spread of 11% of r²SCAN's value."}, "rates": {"about": "Each is log₁₀ of a rate in s⁻¹, as ν exp(−E/kT) with that functional's energy. ν is 18 THz, the frequency in a sine-shaped well of the limiting hop's r²SCAN height, length and mass. That leaves out the entropy and the number of equivalent hops, which can add two or more decades, and an error of 0.1 eV is 0.75 decades at 400 °C.", "one interstitial's passages over the highest saddle": {"100 °C": {"r²SCAN": -55.6, "PBEsol": -52.3, "RPBE": -48.3, "optB86b-vdW": -51.2}, "400 °C": {"r²SCAN": -24.9, "PBEsol": -23.1, "RPBE": -20.9, "optB86b-vdW": -22.5}, "800 °C": {"r²SCAN": -10.7, "PBEsol": -9.5, "RPBE": -8.2, "optB86b-vdW": -9.2}}}, "the lowest form, in r²SCAN": {"form": "The guest lies off the sites, 1.7 Å from the nearest.", "guest's nearest atoms' distances, Å": {"N": [1.67, 1.67, 1.67]}, "guest's Bader charge, e": 1.17, "guest's Bader volume, Å³": 2.8, "guest's moment, μB": 0.0, "relaxation volume, Å³": 6.6, "atoms around the guest (x y z from it, Å)": "N 1.45 0.84 0.00; N 0.00 -1.67 0.00; N -1.45 0.84 0.00; Nb 1.53 -0.88 1.49; Nb 0.00 1.77 1.49; Nb 0.00 1.77 -1.49; Nb 1.53 -0.88 -1.49; Nb -1.53 -0.89 1.49; Nb -1.53 -0.89 -1.49; N 1.48 0.86 2.89; N -1.48 0.86 2.89; N 0.00 -1.71 2.89; N 1.48 0.86 -2.89; N -1.48 0.86 -2.89; N 0.00 -1.71 -2.89; N 0.00 3.41 0.00; N 2.95 -1.71 0.00; N -2.96 -1.71 0.00"}, "the highest saddle, in r²SCAN": {"on a hop in which": "the guest moves 2.95 Å", "guest's nearest atoms' distances, Å": {"N": [1.4]}, "guest's Bader charge, e": 1.28, "guest's Bader volume, Å³": 2.6, "guest's moment, μB": 0.0, "relaxation volume, Å³": 12.2, "atoms around the guest (x y z from it, Å)": "N 0.00 1.40 0.00; Nb 0.01 -1.45 -1.52; Nb 0.01 -1.45 1.52; Nb -1.49 1.39 -1.46; Nb -1.49 1.39 1.46; Nb 1.50 1.39 -1.46; Nb 1.50 1.39 1.46; N -1.47 -2.17 0.00; N 1.48 -2.17 0.00; N 0.01 0.48 -2.89; N 0.01 0.48 2.89; N -2.93 0.50 0.00; N 2.94 0.50 0.00; Nb -2.93 -1.23 -1.43; Nb -2.93 -1.23 1.44; Nb 2.94 -1.23 -1.43; Nb 2.94 -1.23 1.44"}, "path": {"about": "Energies here are r²SCAN's with the quicker settings, over form A, which is the lowest with the final ones. These hops can be repeated without end, and each round advances the guest by 2.95 Å along [0 1 0] on average.", "forms": {"A": {"energy, eV": 0.0, "form": "The guest lies off the sites, 1.7 Å from the nearest."}}, "hops": [{"from": "A", "to": "A", "in which": "the guest moves 2.95 Å", "top, eV": 5.07}]}, "run_times": ["r²SCAN relaxation of the perfect supercell, in our DFT code (128 atoms): 78 s on 16 vCPUs (AMD EPYC).", "r²SCAN single points at the full cutoff, on the fine mesh with a search for lower electronic states, and on the coarse mesh, in our DFT code (128 atoms): 542 s on 16 vCPUs (AMD EPYC).", "single points in PBEsol, RPBE, optB86b-vdW, in our DFT code (128 atoms): 111 s on 8 vCPUs (AMD EPYC).", "relaxations of a reference crystal or molecule in each functional, in our DFT code, 8 runs (1 to 2 atoms): 6 to 19 s each on 8 vCPUs (AMD EPYC).", "a search for forms and paths with the learned potential PET-OMat-S 1.0, which only proposes structures (129 atoms): 461 s on 8 vCPUs (AMD EPYC).", "a stretch of the search for the lowest path, which is many r²SCAN relaxations and elastic bands, in our DFT code, 2 runs (129 atoms): 105 to 268 s each on one H100.", "a search for forms and paths with the learned potential PET-MAD-S 1.6, which only proposes structures (129 atoms): 1,234 s on 8 vCPUs (Intel Xeon).", "r²SCAN single points at the full cutoff, on the fine mesh with a search for lower electronic states, and on the coarse mesh, in our DFT code, 3 runs (129 atoms): 39 to 44 s each on one H100.", "single points in PBEsol, RPBE, optB86b-vdW, in our DFT code (129 atoms): 25 s on one H100."]}